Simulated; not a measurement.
{"material": "P6₃/mmc MoSe₂(0001) on P-6c2 BaTiSi₃O₉(0001)", "family": "junctions of semiconductors and insulators", "design": {"substrate": "BaTiSi3O9", "film": "MoSe2", "fit": 1}, "method": "One abrupt interface between two stoichiometric slabs in vacuum, at 0 K, with the film strained to the substrate. Indices are on the axes of each space group's standard setting. Each crystal was relaxed beforehand in r²SCAN+rVV10 in VASP. The learned potential PET-MAD ranked its faces and endings, and with D3 chose the arrangement, and but for magnetic metals and some other magnets set the film's thinning and inner displacements and each slab's far face, which DFT holds as they are. r²SCAN+rVV10 in our DFT code (PAW, 480 eV, dipole correction) relaxed up to 6 Å on each side of the interface, and the same atoms of each slab alone, for up to three pairs of endings. The values are those of the pair with the highest work of separation less the cost of its two cuts, which is the potential's less what the bare slabs gain in DFT. Band edges are those of the unstrained bulk crystals in HSE06, plus any spin–orbit shift from r²SCAN in VASP, lined up by the atoms' potentials in each slab's middle, and followed to the interface along any field there.", "check_against_measurements": {"summary": "The valence offsets were compared with published measurements on 103 pairs, whatever face was measured, and the conduction offsets on 40, many of them derived from measured gaps. They were 0.91 and 0.93 eV off (root mean square). Half of the valence offsets were within 0.38 eV, but 19 missed by over 1 eV, and the worst by 3.9 eV. Sorted afterwards, those with a face that is said to be made neutral by a partly filled plane, or with a warning of a field, did no better than predicting no change, and those with a gap of over 6 eV were about 1.2 eV off. The work and the dipole are unchecked. About a fifth of the library was added after this comparison: most of its magnets, ordered alloys and semimetals, every crystal of over 24 atoms, and those with Pr, Nd or a noble gas.", "properties": {"valence offset": {"bar": "missed, with a mean error in a change of 0.92 eV, against a bar of 0.35 and 1.76 for predicting no change", "least_change_taken_as_resolved": "0.95 eV"}, "conduction offset": {"bar": "missed, with a mean error in a change of 0.70 eV, against a bar of 0.35 and 1.42 for predicting no change", "least_change_taken_as_resolved": "0.95 eV"}}}, "warnings": ["Only those faces of BaTiSi₃O₉ that have small cells were tried, so it may have one of lower energy.", "Nothing tests how far the two crystals would react in time, or whether this interface could be grown. Other faces, endings or oxygen contents can give very different values."], "caution": "Some of these results are doubtful; see the notes after them.", "substrate": {"formula": "BaTiSi3O9", "space_group": "P-6c2", "lattice_lengths_A": [6.63, 6.63, 9.784], "face": "(0001)", "cells_in_the_ending": 2, "outer_planes_before_relaxing": "O₃, Si₆O₆ at 1.3 Å, O₆ at 2.7 Å", "on_the_relaxed_bare_face": "each element's outermost atom lies at a depth of 0.0 Å for O, 0.5 Å for Si, 2.8 Å for Ba and 3.3 Å for Ti", "hse06_gap_eV": 5.07, "r2scan_rvv10_gap_without_spin_orbit_coupling_eV": 3.72, "spin_orbit_coupling_included": true, "bare_ionisation_energy_eV": 8.27, "bare_electron_affinity_eV": 3.2}, "film": {"formula": "MoSe2", "space_group": "P6_3/mmc", "lattice_lengths_A": [3.31, 3.31, 13.126], "face": "(0001)", "cells_in_the_ending": 1, "outer_planes_before_relaxing": "Se, Mo at 1.7 Å", "on_the_relaxed_bare_face": "each element's outermost atom lies at a depth of 0.0 Å for Se and 1.7 Å for Mo", "note": "The lattice lengths are the unstrained crystal's, and the bare levels the strained film's.", "hse06_gap_eV": 1.4, "r2scan_rvv10_gap_without_spin_orbit_coupling_eV": 1.0, "spin_orbit_coupling_included": true, "bare_ionisation_energy_eV": 5.4, "bare_electron_affinity_eV": 4.0}, "fit": "8 cells of MoSe₂(0001) on 2 of BaTiSi₃O₉(0001), with [11-20] along [11-20], in 76.1 Å² and 208 atoms; the film is strained by +0.2% and +0.2% in the plane and +0.2% along its normal", "values": {"valence_offset_eV": 2.54, "conduction_offset_eV": -1.13, "work_of_separation_J_per_m2": 0.33, "shortest_distance_across_A": 3.11, "interface_dipole_eV": -0.33, "alignment": "straddling (type I), with the lower conduction edge in MoSe₂ and the higher valence edge in MoSe₂"}, "standard_errors": {"work_of_separation_J_per_m2": 0.01, "valence_offset_eV": 0.02, "conduction_offset_eV": 0.02, "interface_dipole_eV": 0.06, "shortest_distance_across_A": 0.1}, "definitions": {"valence_offset_eV": "The film's valence edge less the substrate's.", "conduction_offset_eV": "The film's conduction edge less the substrate's.", "work_of_separation_J_per_m2": "The energy to part the interface into two relaxed slabs, with the film still strained.", "shortest_distance_across_A": "The shortest distance between an atom of the substrate and one of the film.", "interface_dipole_eV": "How far joining raises the film's levels against the substrate's, from where a common vacuum level puts them.", "standard_errors": "Rough allowances for tied endings, a field in a slab, charge in r²SCAN's bands or a semimetal's gap on the k-mesh. They aren't statistical, and leave out the method's own error."}, "search": ["the learned potential PET-MAD, with D3's dispersion, relaxed 32 placings of 2 pairs of endings, and has a work of separation of 0.40 J/m² for this one", "BaTiSi₃O₉(0001) is made neutral by a partly filled outer plane, and ends, before relaxing and in 2 cells of its face, in O₃, Si₆O₆ at 1.3 Å, O₆ at 2.7 Å", "MoSe₂ ends, before relaxing and in one cell of its face, in Se, Mo at 1.7 Å"], "other_endings": ["in the same DFT with BaTiSi₃O₉ ending in O₃, Ba₂Ti₂ at 1.1 Å, O₆ at 2.2 Å, which ranks 0.01 J/m² behind: valence offset +2.58 eV, conduction offset −1.08 eV, dipole −0.20 eV and work of separation 0.32 J/m², with a bare ionisation energy of 8.19 eV for BaTiSi₃O₉ and Se–O nearest across (its joined cell's furthest atom, of O, moved 0.95 Å; less sure, for a rearranged bare slab)", "another pair of endings ties with the first, in this ranking or in the potential's alone, so its values could have come first"], "bonding": "shortest distance across 3.11 Å (Se–O, the film's atom first); contacts within 1.17 times their covalent radii and 0.7 Å of both atoms' shortest: none", "structure": {"cell_A": [[6.63, 0.0, 0.0], [0.0, 11.484, 0.0], [0.0, 0.0, 60.48]], "symbols": "O O O Ba Ti Ba Ti O O O O O O Si Si Si O O O Si Si Si O O O O O O O O O Ba Ti Ba Ti O O O O O O Si Si Si O O O Si Si Si O O O O O O O O O Ba Ti Ba Ti O O O O O O Si Si Si O O O Si Si Si O O O O O O O O O Ba Ti Ba Ti O O O O O O Si Si Si O O O Si Si Si O O O O O O Se Mo Se Se Mo Se Se Mo Se Se Mo Se Se Mo Se Se Mo Se Se Mo Se Se Mo Se Se Mo Se Se Mo Se Se Mo Se Se Mo Se Se Mo Se Se Mo Se Se Mo Se Se Mo Se Se Mo Se Se Mo Se Se Mo Se Se Mo Se Se Mo Se Se Mo Se Se Mo Se Se Mo Se Se Mo Se Se Mo Se Se Mo Se Se Mo Se Se Mo Se Se Mo Se Se Mo Se Se Mo Se", "substrate_atoms": 112, "positions_from_the_learned_potential_A": [[3.29, 9.59, 7.79], [6.51, 2.59, 7.89], [5.57, 5.21, 8.08], [0.02, 0.51, 9.06], [3.3, 9.65, 9.44], [3.5, 5.8, 9.08], [6.35, 3.94, 9.0], [4.16, 8.16, 10.19], [1.56, 9.63, 10.14], [4.17, 11.18, 10.11], [0.73, 2.52, 10.35], [4.8, 3.75, 10.15], [0.95, 5.21, 10.05], [1.61, 2.35, 11.65], [3.82, 0.32, 11.58], [4.48, 3.18, 11.61], [2.27, 0.82, 11.58], [4.83, 1.59, 11.72], [2.87, 3.38, 11.79], [4.98, 7.99, 11.58], [0.57, 5.94, 11.42], [1.15, 8.9, 11.54], [5.63, 6.49, 11.46], [1.5, 7.31, 11.5], [6.17, 9.1, 11.66], [1.75, 9.64, 12.84], [4.18, 10.84, 12.81], [4.05, 8.08, 12.88], [5.1, 3.98, 12.84], [0.88, 5.14, 12.79], [0.74, 2.35, 13.01], [0.0, 0.0, 13.98], [3.32, 9.57, 13.98], [3.32, 5.74, 13.98], [6.63, 3.83, 13.98], [4.92, 9.63, 15.09], [2.46, 10.93, 15.09], [2.57, 8.15, 15.09], [1.6, 3.89, 15.09], [5.77, 5.18, 15.09], [5.88, 2.41, 15.09], [5.0, 2.31, 16.43], [2.82, 0.25, 16.43], [2.12, 3.18, 16.43], [4.36, 0.8, 16.43], [1.82, 1.57, 16.43], [3.76, 3.38, 16.43], [1.69, 8.06, 16.43], [6.13, 5.99, 16.43], [5.44, 8.92, 16.43], [1.05, 6.54, 16.43], [5.14, 7.31, 16.43], [0.44, 9.12, 16.43], [2.57, 8.15, 17.77], [4.92, 9.63, 17.77], [2.46, 10.93, 17.77], [5.88, 2.41, 17.77], [1.6, 3.89, 17.77], [5.77, 5.18, 17.77], [0.0, 0.0, 18.88], [3.32, 9.57, 18.88], [3.32, 5.74, 18.88], [6.63, 3.83, 18.88], [4.06, 8.15, 19.98], [1.71, 9.63, 19.98], [4.17, 10.93, 19.98], [0.75, 2.41, 19.98], [5.03, 3.89, 19.98], [0.86, 5.18, 19.98], [1.63, 2.31, 21.32], [3.81, 0.25, 21.32], [4.51, 3.18, 21.32], [2.27, 0.8, 21.32], [4.81, 1.57, 21.32], [2.87, 3.38, 21.32], [4.94, 8.06, 21.32], [0.5, 5.99, 21.32], [1.19, 8.92, 21.32], [5.58, 6.54, 21.32], [1.49, 7.31, 21.32], [6.19, 9.12, 21.32], [1.75, 9.71, 22.59], [4.24, 10.91, 22.65], [4.02, 8.14, 22.66], [5.03, 3.89, 22.7], [0.95, 5.13, 22.6], [0.68, 2.36, 22.63], [0.0, 11.23, 23.83], [3.31, 9.61, 23.76], [3.51, 5.91, 24.16], [0.09, 3.88, 23.63], [4.84, 9.14, 24.95], [2.56, 11.39, 24.64], [2.12, 8.75, 24.89], [1.74, 3.63, 24.66], [6.29, 5.32, 24.82], [5.69, 2.53, 25.18], [4.49, 2.33, 26.13], [2.51, 0.25, 26.2], [1.76, 3.26, 26.22], [4.05, 0.86, 26.58], [1.57, 1.63, 26.51], [3.44, 3.47, 26.54], [1.84, 8.68, 26.5], [0.23, 5.88, 26.24], [5.14, 8.38, 26.41], [1.51, 6.88, 26.42], [5.47, 6.73, 26.61], [0.05, 8.97, 26.76], [3.57, 8.38, 27.03], [2.05, 10.41, 26.99], [0.82, 4.41, 26.95], [5.16, 10.61, 52.69], [3.5, 9.65, 51.03], [5.16, 10.61, 49.39], [3.5, 9.65, 46.09], [5.16, 10.6, 44.44], [3.5, 9.65, 42.78], [5.16, 10.6, 39.52], [3.5, 9.65, 37.87], [5.16, 10.6, 36.21], [3.51, 0.04, 32.99], [5.17, 0.99, 31.33], [3.51, 0.02, 29.7], [3.5, 7.74, 52.69], [1.85, 6.78, 51.03], [3.5, 7.74, 49.39], [1.85, 6.77, 46.09], [3.5, 7.73, 44.44], [1.84, 6.77, 42.78], [3.5, 7.73, 39.52], [1.85, 6.78, 37.87], [3.5, 7.73, 36.21], [1.85, 8.64, 33.01], [3.5, 9.6, 31.36], [1.84, 8.65, 29.71], [1.85, 10.61, 52.69], [0.19, 9.65, 51.03], [1.85, 10.61, 49.39], [0.19, 9.65, 46.09], [1.84, 10.6, 44.44], [0.19, 9.65, 42.78], [1.84, 10.6, 39.52], [0.19, 9.65, 37.87], [1.85, 10.6, 36.21], [0.19, 0.05, 32.99], [1.84, 0.99, 31.34], [0.19, 0.02, 29.68], [0.19, 7.74, 52.69], [5.16, 6.78, 51.03], [0.19, 7.74, 49.39], [5.16, 6.77, 46.09], [0.19, 7.73, 44.44], [5.16, 6.77, 42.78], [0.19, 7.73, 39.52], [5.16, 6.78, 37.87], [0.19, 7.73, 36.21], [5.16, 8.64, 33.01], [0.19, 9.61, 31.36], [5.17, 8.65, 29.72], [5.16, 4.87, 52.69], [3.5, 3.91, 51.03], [5.16, 4.87, 49.39], [3.5, 3.9, 46.09], [5.16, 4.86, 44.44], [3.5, 3.9, 42.78], [5.16, 4.86, 39.52], [3.5, 3.91, 37.87], [5.16, 4.86, 36.21], [3.5, 5.76, 32.99], [5.15, 6.73, 31.35], [3.5, 5.79, 29.67], [3.5, 2.0, 52.69], [1.85, 1.04, 51.03], [3.5, 2.0, 49.39], [1.85, 1.03, 46.09], [3.5, 1.99, 44.44], [1.84, 1.03, 42.78], [3.5, 1.99, 39.52], [1.85, 1.03, 37.87], [3.5, 1.99, 36.21], [1.85, 2.91, 32.97], [3.51, 3.87, 31.32], [1.85, 2.9, 29.68], [1.85, 4.87, 52.69], [0.19, 3.91, 51.03], [1.85, 4.87, 49.39], [0.19, 3.9, 46.09], [1.84, 4.86, 44.44], [0.19, 3.9, 42.78], [1.84, 4.86, 39.52], [0.19, 3.91, 37.87], [1.85, 4.86, 36.21], [0.19, 5.77, 32.98], [1.85, 6.73, 31.35], [0.18, 5.8, 29.7], [0.19, 2.0, 52.69], [5.16, 1.04, 51.03], [0.19, 2.0, 49.39], [5.16, 1.03, 46.09], [0.19, 1.99, 44.44], [5.16, 1.03, 42.78], [0.19, 1.99, 39.52], [5.16, 1.03, 37.87], [0.19, 1.99, 36.21], [5.16, 2.91, 32.97], [0.18, 3.86, 31.32], [5.16, 2.9, 29.65]], "relaxed_positions_A": [[3.29, 9.59, 7.79], [6.51, 2.59, 7.89], [5.57, 5.21, 8.08], [0.02, 0.51, 9.06], [3.3, 9.65, 9.44], [3.5, 5.8, 9.08], [6.35, 3.94, 9.0], [4.16, 8.16, 10.19], [1.56, 9.63, 10.14], [4.17, 11.18, 10.11], [0.73, 2.52, 10.35], [4.8, 3.75, 10.15], [0.95, 5.21, 10.05], [1.61, 2.35, 11.65], [3.82, 0.32, 11.58], [4.48, 3.18, 11.61], [2.27, 0.82, 11.58], [4.83, 1.59, 11.72], [2.87, 3.38, 11.79], [4.98, 7.99, 11.58], [0.57, 5.94, 11.42], [1.15, 8.9, 11.54], [5.63, 6.49, 11.46], [1.5, 7.31, 11.5], [6.17, 9.1, 11.66], [1.75, 9.64, 12.84], [4.18, 10.84, 12.81], [4.05, 8.08, 12.88], [5.1, 3.98, 12.84], [0.88, 5.14, 12.79], [0.74, 2.35, 13.01], [0.0, 0.0, 13.98], [3.32, 9.57, 13.98], [3.32, 5.74, 13.98], [6.63, 3.83, 13.98], [4.92, 9.63, 15.09], [2.46, 10.93, 15.09], [2.57, 8.15, 15.09], [1.6, 3.89, 15.09], [5.77, 5.18, 15.09], [5.88, 2.41, 15.09], [5.0, 2.31, 16.43], [2.82, 0.25, 16.43], [2.12, 3.18, 16.43], [4.36, 0.8, 16.43], [1.82, 1.57, 16.43], [3.76, 3.38, 16.43], [1.69, 8.06, 16.43], [6.13, 5.99, 16.43], [5.44, 8.92, 16.43], [1.05, 6.54, 16.43], [5.14, 7.31, 16.43], [0.44, 9.12, 16.43], [2.57, 8.15, 17.77], [4.92, 9.63, 17.77], [2.46, 10.93, 17.77], [5.88, 2.41, 17.77], [1.6, 3.89, 17.77], [5.77, 5.18, 17.77], [0.0, 0.0, 18.88], [3.32, 9.57, 18.88], [3.32, 5.74, 18.88], [6.63, 3.83, 18.88], [4.06, 8.15, 19.98], [1.71, 9.63, 19.98], [4.17, 10.93, 19.98], [0.75, 2.41, 19.98], [5.03, 3.89, 19.98], [0.86, 5.18, 19.98], [1.63, 2.31, 21.32], [3.81, 0.25, 21.32], [4.51, 3.18, 21.32], [2.27, 0.8, 21.32], [4.81, 1.57, 21.32], [2.87, 3.38, 21.32], [4.94, 8.06, 21.32], [0.5, 5.99, 21.32], [1.19, 8.92, 21.32], [5.58, 6.54, 21.32], [1.49, 7.31, 21.32], [6.19, 9.12, 21.32], [1.75, 9.71, 22.59], [4.25, 10.91, 22.64], [4.02, 8.14, 22.66], [5.03, 3.89, 22.7], [0.94, 5.13, 22.6], [0.68, 2.36, 22.63], [-0.0, 11.23, 23.87], [3.31, 9.62, 23.77], [3.49, 5.93, 24.21], [0.08, 3.87, 23.64], [4.84, 9.14, 24.95], [2.58, 11.37, 24.63], [2.12, 8.73, 24.88], [1.75, 3.62, 24.66], [6.3, 5.32, 24.83], [5.7, 2.54, 25.17], [4.5, 2.33, 26.13], [2.52, 0.24, 26.19], [1.77, 3.25, 26.21], [4.07, 0.85, 26.55], [1.57, 1.62, 26.47], [3.44, 3.47, 26.52], [1.85, 8.68, 26.5], [0.24, 5.88, 26.24], [5.14, 8.38, 26.4], [1.52, 6.89, 26.43], [5.48, 6.73, 26.59], [0.05, 8.96, 26.73], [3.57, 8.36, 27.03], [2.05, 10.4, 26.97], [0.82, 4.4, 26.93], [5.16, 10.56, 52.75], [3.5, 9.61, 51.1], [5.16, 10.56, 49.45], [3.5, 9.6, 46.16], [5.15, 10.56, 44.5], [3.5, 9.6, 42.84], [5.15, 10.56, 39.59], [3.5, 9.6, 37.93], [5.16, 10.56, 36.27], [3.49, 0.01, 32.97], [5.15, 0.96, 31.31], [3.49, -0.01, 29.67], [3.5, 7.69, 52.75], [1.84, 6.74, 51.1], [3.5, 7.69, 49.45], [1.84, 6.73, 46.16], [3.5, 7.69, 44.5], [1.84, 6.73, 42.84], [3.5, 7.69, 39.59], [1.84, 6.73, 37.93], [3.5, 7.69, 36.27], [1.83, 8.61, 32.98], [3.49, 9.57, 31.32], [1.82, 8.62, 29.68], [1.84, 10.56, 52.75], [0.18, 9.61, 51.1], [1.84, 10.56, 49.45], [0.18, 9.6, 46.16], [1.84, 10.56, 44.5], [0.18, 9.6, 42.84], [1.84, 10.56, 39.59], [0.18, 9.6, 37.93], [1.84, 10.56, 36.27], [0.17, 0.02, 32.97], [1.83, 0.96, 31.31], [0.17, -0.01, 29.65], [0.18, 7.69, 52.75], [5.16, 6.74, 51.1], [0.18, 7.69, 49.45], [5.16, 6.73, 46.16], [0.18, 7.69, 44.5], [5.15, 6.73, 42.84], [0.18, 7.69, 39.59], [5.16, 6.73, 37.93], [0.18, 7.69, 36.27], [5.14, 8.62, 32.98], [0.17, 9.58, 31.33], [5.15, 8.62, 29.69], [5.16, 4.82, 52.75], [3.5, 3.86, 51.1], [5.16, 4.82, 49.45], [3.5, 3.86, 46.16], [5.15, 4.81, 44.5], [3.5, 3.86, 42.84], [5.15, 4.82, 39.59], [3.5, 3.86, 37.93], [5.16, 4.82, 36.27], [3.49, 5.73, 32.96], [5.14, 6.7, 31.32], [3.49, 5.76, 29.64], [3.5, 1.95, 52.75], [1.84, 0.99, 51.1], [3.5, 1.95, 49.45], [1.84, 0.99, 46.16], [3.5, 1.94, 44.5], [1.84, 0.99, 42.84], [3.5, 1.95, 39.59], [1.84, 0.99, 37.93], [3.5, 1.94, 36.27], [1.83, 2.88, 32.95], [3.49, 3.84, 31.29], [1.83, 2.87, 29.66], [1.84, 4.82, 52.75], [0.18, 3.86, 51.1], [1.84, 4.82, 49.45], [0.18, 3.86, 46.16], [1.84, 4.81, 44.5], [0.18, 3.86, 42.84], [1.84, 4.82, 39.59], [0.18, 3.86, 37.93], [1.84, 4.82, 36.27], [0.17, 5.74, 32.96], [1.83, 6.7, 31.32], [0.16, 5.77, 29.67], [0.18, 1.95, 52.75], [5.16, 0.99, 51.1], [0.18, 1.95, 49.45], [5.16, 0.99, 46.16], [0.18, 1.94, 44.5], [5.15, 0.99, 42.84], [0.18, 1.95, 39.59], [5.16, 0.99, 37.93], [0.18, 1.94, 36.27], [5.15, 2.88, 32.94], [0.17, 3.83, 31.29], [5.15, 2.86, 29.62]], "largest_force_eV_per_A": 0.201}, "notes_on_the_results": {"warnings": ["BaTiSi₃O₉'s bare levels, and so the dipole, are those of its partly filled plane, and may be far from a real surface's. So may the line-up, where the crystals hardly bond.", "The joined cell has rearranged, moving an atom of O in BaTiSi₃O₉ by 1.9 Å and an atom of Se in MoSe₂ by 1.9 Å, and another search could end elsewhere.", "Alone, the slab of BaTiSi₃O₉ has rearranged, moving an atom of O by 1.9 Å, much as in the joined cell. Its bare levels are that slab's, and the work is measured against it.", "Alone, the slab of MoSe₂ has rearranged, moving an atom of Se by 1.9 Å, much as in the joined cell. Its bare levels are that slab's, and the work is measured against it."]}, "run_times": ["structure search with the learned potential PET-MAD and D3 (208 atoms): 1,265 s on 16 vCPUs (AMD EPYC).", "r²SCAN+rVV10 potentials and edges of a bulk crystal in our DFT code, 2 runs (6 to 28 atoms): 5 to 8 s each on 16 vCPUs (AMD EPYC).", "HSE06 band edges of a bulk crystal in our DFT code (28 atoms): 24 s on 60 vCPUs (Intel Xeon).", "HSE06 band edges of a bulk crystal in our DFT code (6 atoms): 9 s on 16 vCPUs (AMD EPYC).", "r²SCAN+rVV10 relaxation of a slab in our DFT code, 5 runs (96 to 208 atoms): 174 to 3,433 s each on 16 vCPUs (AMD EPYC).", "r²SCAN+rVV10 single point of a slab in our DFT code, 5 runs (96 to 208 atoms): 63 to 698 s each on 16 vCPUs (AMD EPYC)."]}